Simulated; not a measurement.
{"property": "segregation of a dopant, solute or vacancy to a planar fault", "host": "Ir", "host_structure": "fcc", "fault": "top of the slip by 1/6[1 1 -2] on (1 1 1)", "guest": "Ti on a site of Ir", "series": ["Guests on sites of Ir at the top of the slip by 1/6[1 1 -2] on (1 1 1) in fcc Ir"], "definition": "A segregation energy is that of the cell with the guest at a site, less that with it at the reference, 10.0 Å from the fault's middle. A negative one means that the fault binds the guest. The crystal has slipped by 0.58 of the vector, where its energy is highest, so a negative one lowers the barrier to slip.", "method": "r²SCAN, with plane waves and PAW, in a fixed periodic cell of 120 sites, in which the faults lie 22 Å apart and the guest 9.4 Å from its images. The learned potential PET-MAD, which knows no charge, relaxed 15 starts, with the guest or its neighbours pushed off each site. r²SCAN relaxed every atom, from each ideal site, keeping each start's symmetry, with each atomic plane's centre held sideways. The plane waves faded out smoothly about a cutoff of 570 eV, with Gaussian smearing of 0.2 eV, and energies are taken to zero width. It was relaxed on 4×4×1 k-points, and its energy is on 7×7×2. The DFT code's search for lower electronic states ran on each final structure, on the coarser mesh, and included magnetic ones. PBEsol and RPBE repeated the main sites as single points on r²SCAN's structures, at 330 and 330 eV. The structures were scaled by 0.996 for PBEsol and 1.011 for RPBE, which brings the pure host to that functional's own volume. There is no spin–orbit coupling, and no vibration or temperature. Neighbours are listed out to 3.32 Å, or to 1.22 times the nearest one's distance if that is more.", "known_errors": "These segregation energies haven't been checked against measurements. Wider or longer cells, or denser k-meshes, moved the energies of ten substitutional solutes in nonmagnetic elemental metals by 0.005 eV (5%) on average, and at most by 0.02. Larger cells weren't tried in compounds. A search with three times the starts and no symmetry changed one of 13 cases drawn at random, none of them an interstitial, by over 0.01 eV. That was Ni in TiN, by 0.06, which can leave its site in several directions. A metal's expansion is an estimate, corrected by the finer mesh's stress and a guessed stiffness, and can differ by 0.05 Å from its relaxed structure's.", "segregation_energy_on_the_site_nearest_the_fault's_middle_eV": {"r2SCAN": 0.012, "PBEsol": 0.008, "RPBE": 0.01}, "agreement": "A method is within 0.01 of zero, so the sign is unsure. They span 0.004, or 40% of their mean size.", "lowest_site_near_the_fault": {"height_ang": -3.37, "segregation_energy_eV": {"r2SCAN": -0.171, "PBEsol": -0.153, "RPBE": -0.148}}, "sites": [{"height_ang": -1.16, "segregation_energy_eV": {"r2SCAN": 0.012, "PBEsol": 0.008, "RPBE": 0.01}, "r2SCAN": {"without_the_guest": {"neighbours_ang": "2 Ir at 2.695, 3 Ir at 2.707, 6 Ir at 2.719, 1 Ir at 3.220", "bader_charge_e": -0.02}, "neighbours_ang": "2 Ir at 2.656, 3 Ir at 2.709, 3 Ir at 2.715, 2 Ir at 2.737, 1 Ir at 2.760, 1 Ir at 3.120", "move_off_the_site_ang": 0.08, "bader_charge_e": 1.62, "segregation_on_the_coarser_mesh_eV": 0.018}}, {"height_ang": -3.37, "segregation_energy_eV": {"r2SCAN": -0.171, "PBEsol": -0.153, "RPBE": -0.148}, "r2SCAN": {"without_the_guest": {"neighbours_ang": "3 Ir at 2.707, 9 Ir at 2.718", "bader_charge_e": 0.02}, "neighbours_ang": "2 Ir at 2.665, 1 Ir at 2.682, 2 Ir at 2.691, 4 Ir at 2.699, 2 Ir at 2.736, 1 Ir at 2.746", "move_off_the_site_ang": 0.04, "bader_charge_e": 1.62, "segregation_on_the_coarser_mesh_eV": -0.168}}, {"height_ang": -5.58, "segregation_energy_eV": {"r2SCAN": 0.045}, "r2SCAN": {"without_the_guest": {"neighbours_ang": "12 Ir at 2.718", "bader_charge_e": 0.0}, "neighbours_ang": "6 Ir at 2.698, 3 Ir at 2.704, 3 Ir at 2.708", "move_off_the_site_ang": 0.01, "bader_charge_e": 1.61, "segregation_on_the_coarser_mesh_eV": 0.05}}, {"height_ang": -7.8, "segregation_energy_eV": {"r2SCAN": 0.018}, "r2SCAN": {"without_the_guest": {"neighbours_ang": "12 Ir at 2.719", "bader_charge_e": 0.0}, "neighbours_ang": "6 Ir at 2.698, 3 Ir at 2.705, 3 Ir at 2.710", "move_off_the_site_ang": 0.0, "bader_charge_e": 1.61, "segregation_on_the_coarser_mesh_eV": 0.027}}, {"height_ang": -10.02, "role": "the reference", "stands_at_eV": 0.0, "r2SCAN": {"without_the_guest": {"neighbours_ang": "12 Ir at 2.719", "bader_charge_e": 0.0}, "neighbours_ang": "6 Ir at 2.698, 6 Ir at 2.707", "move_off_the_site_ang": 0.0, "bader_charge_e": 1.61}}], "change_in_the_fault's_energy_for_each_percent_of_those_sites_mJ_per_m2": {"about": "It's an estimate for dilute guests spread at random, with no segregation. One part sums the energies on the 6 atomic planes of Ir nearest the fault, and is uncertain by about 2.7, from the reference alone. The other is from the fault's own stress, as each per cent changes the lattice by +0.009%, taken as alike along all axes.", "r2SCAN": -5.7, "its_parts": {"from_the_sites": -5.7, "from_the_lattice": 0.0}}, "relaxation_volume_at_the_reference_from_the_cell's_pressure_r2SCAN_ang3": 0.4, "clean_fault_r2SCAN": {"energy_mJ_per_m2": 730, "expansion_along_the_normal_ang": 0.07, "volume_for_each_site_ang3": 14.26}, "perfect_crystal_r2SCAN": {"space_group": "Fm-3m (225)", "unstrained_cell_to_which_the_indices_refer": {"a_ang": 3.845, "b_ang": 3.845, "c_ang": 3.845, "alpha": 90.0, "beta": 90.0, "gamma": 90.0}, "bulk_modulus_at_fixed_shape_and_sites_GPa": 377}, "structures_r2SCAN": {"about": "The atoms are those nearest the guest, in Å from it, with z along the fault's normal.", "cell_ang": [[8.157, -4.709, 0.0], [0.0, 9.419, 0.0], [-0.571, 1.24, 22.269]], "at_a_height_of_-1.16_ang": ["Ti 0.000 0.000 0.000", "Ir -0.573 1.277 2.258", "Ir 0.817 -1.133 2.259", "Ir -1.345 -2.348 -0.101", "Ir -2.707 0.012 -0.102", "Ir 1.350 -2.349 -0.078", "Ir -1.362 2.345 -0.079", "Ir 2.713 0.004 -0.087", "Ir 1.359 2.350 -0.086", "Ir 1.345 -0.774 -2.253", "Ir 0.001 1.555 -2.252", "Ir -1.348 -0.777 -2.280", "Ir -1.911 -1.102 2.206", "Ir 2.130 1.230 2.232", "Ir 0.007 -3.131 -2.280", "Ir 2.715 1.569 -2.276", "Ir -2.709 1.573 -2.281", "Ir -0.571 -3.466 2.239", "Ir -3.287 1.240 2.240", "Ir 3.507 -1.107 2.239", "Ir 0.795 3.592 2.239", "Ir -0.567 -0.326 4.436", "Ir 2.144 -3.467 2.242", "Ir -1.932 3.591 2.242", "Ir -4.070 -2.349 -0.077", "Ir 0.004 -4.707 -0.082", "Ir -4.076 2.358 -0.082", "Ir -2.717 -3.133 -2.284", "Ir 2.723 -3.133 -2.283", "Ir -1.351 3.927 -2.282"], "at_the_reference": ["Ti 0.000 0.000 0.000", "Ir 1.348 2.336 0.000", "Ir 2.697 0.000 0.000", "Ir -1.349 -2.336 0.000", "Ir -2.698 0.000 0.000", "Ir 1.349 -2.337 0.001", "Ir -1.350 2.337 -0.001", "Ir 1.351 -0.780 -2.211", "Ir -0.001 -1.562 2.210", "Ir -1.353 0.780 2.211", "Ir -1.353 -0.782 -2.211", "Ir 0.000 1.562 -2.210", "Ir 1.353 0.781 2.212", "Ir 2.715 1.567 -2.213", "Ir 0.000 -3.135 -2.213", "Ir 2.715 -1.568 2.214", "Ir -2.716 -1.567 2.214", "Ir -2.715 1.567 -2.214", "Ir -0.001 3.135 2.213", "Ir 1.358 0.783 -4.436", "Ir 0.000 -1.568 -4.437", "Ir -1.359 0.784 -4.437", "Ir -0.001 1.568 4.439", "Ir 2.721 3.137 2.218", "Ir 4.076 -0.788 -2.219", "Ir -1.358 -0.784 4.438", "Ir -2.721 -3.137 -2.219", "Ir -1.357 3.925 -2.218", "Ir 1.356 -3.926 2.218", "Ir 1.358 -0.784 4.439"]}, "run_times": ["r²SCAN relaxation of the perfect crystal, in the DFT code (1 atoms): 14 s on 8 vCPUs (AMD EPYC).", "r²SCAN single points of the perfect crystal, in the DFT code (10 atoms): 239 s on 8 vCPUs (AMD EPYC).", "r²SCAN relaxations and single points along a slip, in the DFT code, 2 runs (10 atoms): 245 to 1,993 s each on 16 vCPUs (AMD EPYC).", "a search of a guest's sites and forms on the learned potential PET-MAD (120 atoms): 40 s on 16 vCPUs (Intel Xeon).", "r²SCAN runs of the wide cell without a guest, in the DFT code, 2 runs (120 atoms): 189 to 1,418 s each on 16 vCPUs (AMD EPYC).", "r²SCAN relaxation and single point of a guest at one site, in the DFT code, 5 runs (120 atoms): 1,207 to 2,213 s each on 32 vCPUs (AMD EPYC, Intel Xeon).", "PBEsol search for the perfect crystal's volume, in the DFT code (1 atoms): 5 s on 8 vCPUs (AMD EPYC).", "PBEsol single points on r²SCAN's structures, in the DFT code, 3 runs (120 atoms): 595 to 2,122 s each on 16 vCPUs (AMD EPYC, Intel Xeon).", "RPBE search for the perfect crystal's volume, in the DFT code (1 atoms): 4 s on 8 vCPUs (AMD EPYC).", "RPBE single points on r²SCAN's structures, in the DFT code, 3 runs (120 atoms): 545 to 2,062 s each on 16 vCPUs (AMD EPYC, Intel Xeon)."]}